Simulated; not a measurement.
{"subject": "Segregation of N to the Σ3 (112)[1-10] symmetric tilt boundary of Rh (fcc)", "series": ["Guests at the Σ3 (112)[1-10] symmetric tilt boundary of Rh (fcc), in which the guest changes", "N at the grain boundaries of Rh (fcc), in which the boundary changes", "N at the Σ3 (112)[1-10] symmetric tilt boundary of fcc metals, in which the host changes"], "method": "Plane-wave PAW r²SCAN, at a cutoff of 510 eV, with no spin–orbit coupling, zero-point energy or entropy. The periodic cell has 128 sites and one guest for every 0.71 nm² of the boundary, 8.5 Å from its images. Its size is fixed, and its second boundary, whose atoms are held, is 12.6 Å away. The learned potential PET-MAD proposed forms at the boundary from 53 starts. r²SCAN relaxed 7 of those forms, mostly the likeliest to be lowest. The perfect crystal, in a cell of 108 sites, was searched likewise. The starts had the guest both on sites and in holes, and an atom that it replaces goes to the perfect crystal. A guest beside a vacancy wasn't tried, and a large one may lie lower there. Relaxations ran to 0.015 eV/Å, looser than the program's default, on 5 k-points with a Gaussian smearing of 0.25 eV. Each energy is a single point on 33 k-points, at a smearing of 0.15 eV, with a search for lower electronic states, extrapolated to no smearing. In those the program solves a few k-points and interpolates to the rest, which isn't its default, and the search's trials take a coarser mesh. The other cells' meshes are about as dense. The other methods are such single points on r²SCAN's lowest structures, scaled to their own volume of Rh: PBEsol (480 eV, lengths × 0.9943) and RPBE (480 eV, lengths × 1.0142). Neighbours are an element's atoms up to 1.25 times as far as its nearest. A segregation energy is a form's energy less that of the guest's lowest form in the perfect crystal, so a negative one means that the boundary binds it. Whether the guest would dissolve or precipitate isn't tested.", "known_errors": "In our tests on 14 cases in metals, twice the area moved the lowest segregation energy by 0.04 eV on average (6% of the mean size, and at most 0.20 eV), and the change in the work of separation by 0.05 eV on average (5% of the mean size, and at most 0.39 eV). Harder searches on other potentials found a form over 0.05 eV lower, in the bulk or at the boundary, in none of 40 random cases, and on the faces in 1 of 40.", "lab_check": "This sort missed its lab check, of segregation energies in metals. Differences between guests' enthalpies in one metal were off by 0.43 eV, or 139% of their measured size. The median of three of our higher-energy boundaries stood for a polycrystal. Ours is the lowest site's energy at 0 K, while a measurement is made hot, and averages over many sites.", "clean_boundary": {"method": "r²SCAN", "crystal": "fcc", "sigma": 3, "disorientation_deg": 60.0, "energy_J_m2": 0.969, "excess_volume_A": 0.21, "work_of_separation_J_m2": 4.25, "roomiest_hole_radius_A": 2.03, "roomiest_hole_radius_in_the_bulk_A": 1.9, "repeat_in_coincidence_cells": 1, "found_by": "A search of 2,551 trials on interatomic potentials, ranked by the learned PET-MAD, varied the grains' slide, the boundary's number of atoms and its repeat, at the crystal's composition. r²SCAN relaxed the lowest candidates, and this is the lowest of those that ended soundly, or the simplest that ties with it."}, "in_the_perfect_crystal": [{"form": "interstitial", "r²SCAN": {"nearest_site_of_the_clean_cell_A": 1.9, "guest_to_neighbours_A": {"Rh": [2.0, 2.0, 2.0, 2.0, 2.0, 2.0]}, "guest_Voronoi_volume_A3": 8.0, "largest_move_of_the_host_A": 0.1, "guest_Bader_charge_e": -0.91}}, {"form": "interstitial", "r²SCAN": {"nearest_site_of_the_clean_cell_A": 1.64, "guest_to_neighbours_A": {"Rh": [1.86, 1.86, 1.86, 1.86]}, "guest_Voronoi_volume_A3": 9.7, "largest_move_of_the_host_A": 0.22, "guest_Bader_charge_e": -0.8, "above_the_lowest_eV": 0.11}}], "at_the_boundary": [{"form": "interstitial, on the plane", "such_places_per_nm2": 11.31, "r²SCAN": {"nearest_site_of_the_clean_cell_A": 1.66, "guest_to_neighbours_A": {"Rh": [1.95, 1.98, 2.01, 2.01, 2.02]}, "guest_Voronoi_volume_A3": 10.1, "largest_move_of_the_host_A": 0.33, "guest_Bader_charge_e": -0.85, "segregation_energy_eV": -0.79}}, {"form": "interstitial, 1.3 Å from the plane", "such_places_per_nm2": 11.31, "r²SCAN": {"nearest_site_of_the_clean_cell_A": 1.77, "guest_to_neighbours_A": {"Rh": [1.93, 1.97, 1.97, 1.98, 1.98]}, "guest_Voronoi_volume_A3": 9.1, "largest_move_of_the_host_A": 0.15, "guest_Bader_charge_e": -0.85, "segregation_energy_eV": -0.63}}, {"form": "interstitial, 0.3 Å from the plane", "such_places_per_nm2": 11.31, "r²SCAN": {"nearest_site_of_the_clean_cell_A": 1.9, "guest_to_neighbours_A": {"Rh": [1.99, 2.01, 2.01, 2.08, 2.08, 2.48]}, "guest_Voronoi_volume_A3": 9.2, "largest_move_of_the_host_A": 0.13, "guest_Bader_charge_e": -0.87, "segregation_energy_eV": -0.59}}, {"form": "interstitial, 0.8 Å from the plane", "such_places_per_nm2": 11.31, "r²SCAN": {"nearest_site_of_the_clean_cell_A": 1.77, "guest_to_neighbours_A": {"Rh": [1.91, 1.97, 1.97, 2.0, 2.0]}, "guest_Voronoi_volume_A3": 9.1, "largest_move_of_the_host_A": 0.15, "guest_Bader_charge_e": -0.87, "segregation_energy_eV": -0.53}}, {"form": "interstitial, 0.7 Å from the plane", "such_places_per_nm2": 11.31, "r²SCAN": {"nearest_site_of_the_clean_cell_A": 1.89, "guest_to_neighbours_A": {"Rh": [1.99, 2.02, 2.02, 2.03, 2.03]}, "guest_Voronoi_volume_A3": 9.3, "largest_move_of_the_host_A": 0.16, "guest_Bader_charge_e": -0.85, "segregation_energy_eV": -0.52}}, {"form": "interstitial, 0.5 Å from the plane", "such_places_per_nm2": 22.61, "r²SCAN": {"nearest_site_of_the_clean_cell_A": 1.84, "guest_to_neighbours_A": {"Rh": [1.97, 2.02, 2.07, 2.08, 2.09]}, "guest_Voronoi_volume_A3": 9.3, "largest_move_of_the_host_A": 0.19, "guest_Bader_charge_e": -0.86, "segregation_energy_eV": -0.46}}], "lowest_form": {"segregation_energy_eV": {"r²SCAN": -0.79, "PBEsol": -0.74, "RPBE": -0.65}, "agreement": "The methods agree on the sign. In r²SCAN, PBEsol and RPBE the boundary binds the guest. They span 0.14 eV, or 18% of the largest."}, "cohesion": {"method": "The cell is parted at the weakest cut that was found for the clean boundary (others may be as weak) by 13 Å of vacuum, with a dipole correction, and relaxed. The change in the work of separation is the guest's energy on the faces less that in its lowest form at the boundary (Rice and Wang's measure), so a positive one strengthens it and a negative one embrittles it. This is ideal brittle parting, with no plasticity, and it matters only as far as the guest gathers there. r²SCAN relaxed 4 of the potential's forms on the faces.", "lab_check": "This sort passed its lab check, of the sign of a guest's effect on cohesion in metals. Most of those measurements are loose, and the size of the change is unchecked.", "with_the_guest_in_its_lowest_form_on_or_just_under_either_face": {"form": "added, 0.7 Å beyond the outermost plane of a face", "r²SCAN": {"guest_to_neighbours_A": {"Rh": [1.86, 1.86, 1.9]}, "largest_move_of_the_host_A": 0.18, "guest_Bader_charge_e": -0.74, "change_in_work_function_eV": 0.19, "segregation_energy_eV": -2.43}, "change_in_work_of_separation_eV_per_guest": {"r²SCAN": -1.64, "PBEsol": -1.68, "RPBE": -1.7}, "at_this_coverage": {"r²SCAN": {"J_m2": -0.37, "percent_of_the_clean_work": -8.7}}, "agreement": "The methods agree on the sign. In r²SCAN, PBEsol and RPBE it lowers the work of separation of the boundary. They span 0.06 eV, or 4% of the largest."}, "with_the_guest_left_where_that_cut_finds_it": {"form": "added, 0.7 Å beyond the outermost plane of a face", "r²SCAN": {"guest_to_neighbours_A": {"Rh": [1.9, 1.9, 1.9]}, "largest_move_of_the_host_A": 0.16, "guest_Bader_charge_e": -0.7, "change_in_work_function_eV": 0.2, "segregation_energy_eV": -1.8}, "change_in_work_of_separation_eV_per_guest": {"r²SCAN": -1.02, "PBEsol": -1.07, "RPBE": -1.14}, "at_this_coverage": {"r²SCAN": {"J_m2": -0.23, "percent_of_the_clean_work": -5.4}}, "agreement": "The methods agree on the sign. In r²SCAN, PBEsol and RPBE it lowers the work of this parting, which isn't the easiest. They span 0.12 eV, or 11% of the largest."}}, "structure": {"about": "The lowest form at the boundary, relaxed in r²SCAN, in Å, from the guest outwards. The boundary is normal to z.", "cell": [[5.375, 6.583, 0.0], [-5.375, 6.583, 0.0], [0.0, 0.0, 25.238]], "atoms": "N 0.00 0.00 0.00; Rh 0.00 1.92 0.33; Rh 0.00 -0.59 1.89; Rh -1.36 0.40 -1.42; Rh 1.36 0.40 -1.42; Rh 0.00 -1.90 -0.68; Rh 2.72 1.68 0.43; Rh -2.72 1.68 0.43; Rh 2.71 -1.77 -0.65; Rh -2.71 -1.77 -0.65; Rh 2.68 -0.56 1.87; Rh -2.68 -0.56 1.87; Rh 1.36 -2.81 1.29; Rh -1.36 -2.81 1.30; Rh 0.00 2.65 -2.19; Rh -1.35 1.61 2.73; Rh 1.35 1.61 2.73; Rh 1.35 -1.82 -2.96; Rh -1.35 -1.82 -2.96; Rh 0.00 0.41 -3.76; Rh 1.37 3.82 1.32; Rh -1.37 3.82 1.32; Rh -2.69 2.60 -2.10; Rh 2.69 2.60 -2.10; Rh -4.03 0.39 -1.43; Rh 4.03 0.39 -1.43; Rh -1.34 -0.59 4.25; Rh 1.34 -0.59 4.25; Rh 0.00 -2.78 3.57; Rh 0.00 -4.01 -2.15; Rh 2.69 0.40 -3.74; Rh -2.69 0.40 -3.74; Rh 0.00 4.83 -0.64; Rh 0.00 -4.92 0.42; Rh -4.03 1.59 2.73; Rh 4.04 1.59 2.73; Rh 0.00 3.80 3.58; Rh 2.68 -2.78 3.58; Rh -2.68 -2.78 3.58; Rh 0.00 1.58 5.05; Rh -1.35 2.60 -4.47; Rh 1.35 2.60 -4.47; Rh 0.00 -1.79 -5.27; Rh 1.35 4.79 -2.94; Rh -1.35 4.79 -2.94; Rh 4.03 -0.60 4.25; Rh -4.03 -0.60 4.25; Rh 2.69 1.58 5.06; Rh -2.69 1.58 5.06; Rh -1.34 -3.99 -4.47; Rh 1.35 -3.99 -4.47; Rh -2.69 -1.79 -5.27; Rh 2.69 -1.79 -5.27; Rh -1.35 0.41 -6.06; Rh 1.35 0.41 -6.06; Rh 0.00 6.03 1.87; Rh 0.00 -0.61 6.57; Rh -1.34 -2.82 5.88; Rh 1.34 -2.82 5.88; Rh -1.34 3.76 5.88; Rh 1.35 3.76 5.88; Rh 0.00 -5.00 5.06; Rh 0.00 4.79 -5.28; Rh -2.69 -0.62 6.57; Rh 2.69 -0.62 6.57; Rh 0.00 -6.19 -3.76; Rh 0.00 2.61 -6.79; Rh -4.03 0.41 -6.08; Rh 4.04 0.41 -6.08; Rh -1.34 1.56 7.38; Rh 1.35 1.56 7.37; Rh -2.69 2.61 -6.79; Rh 2.69 2.61 -6.79; Rh 0.00 -3.97 -6.79; Rh -1.34 -1.77 -7.58; Rh 1.35 -1.77 -7.58; Rh 0.00 0.42 -8.39; Rh -4.03 1.57 7.37; Rh 4.03 1.57 7.37; Rh 0.00 -2.83 8.19; Rh -2.68 0.42 -8.39; Rh 2.69 0.42 -8.39; Rh 0.00 5.96 6.57; Rh -1.34 -0.65 8.87; Rh 1.34 -0.65 8.87; Rh 0.00 3.75 8.19; Rh -2.69 -2.83 8.19; Rh 2.69 -2.83 8.19; Rh -1.34 4.81 -7.59; Rh 1.34 4.81 -7.59; Rh -1.34 2.61 -9.09; Rh 1.34 2.61 -9.09; Rh -4.03 -0.65 8.87; Rh 4.03 -0.65 8.87; Rh 0.00 1.55 9.70; Rh -1.34 -3.97 -9.09; Rh 1.35 -3.97 -9.09; Rh 0.00 -1.76 -9.91; Rh -2.69 1.55 9.70; Rh 2.69 1.55 9.70; Rh 0.00 -6.17 -8.40; Rh -2.69 -1.76 -9.92; Rh 2.69 -1.76 -9.92; Rh -1.34 0.42 -10.75; Rh 1.34 0.42 -10.75; Rh 0.00 -5.03 9.70; Rh -1.34 -2.88 10.54; Rh 1.34 -2.88 10.54; Rh 0.00 4.82 -9.92; Rh 0.00 -0.65 11.17; Rh -1.34 3.71 10.54; Rh 1.34 3.71 10.54; Rh -4.03 0.42 -10.75; Rh 4.03 0.42 -10.75; Rh -2.69 -0.65 11.17; Rh 2.69 -0.65 11.17; Rh 0.00 2.64 -11.38; Rh -2.69 2.64 -11.38; Rh 2.69 2.64 -11.38; Rh 0.00 -3.94 -11.38; Rh -1.34 1.47 11.98; Rh 1.34 1.47 11.98; Rh -1.34 -1.82 -12.19; Rh 1.34 -1.82 -12.19; Rh 0.00 5.93 11.17; Rh -4.03 1.47 11.98; Rh 4.03 1.47 11.98; Rh -1.34 4.77 -12.19; Rh 1.34 4.77 -12.19"}, "run_times": ["relaxations with the learned potential PET-MAD, which propose the guest's sites, 3 runs (108 to 128 atoms): 52 to 277 s each on 16 vCPUs (AMD EPYC, Intel Xeon).", "r²SCAN relaxation, 13 runs (108 to 129 atoms): 135 to 539 s each on 8 vCPUs (AMD EPYC, Intel Xeon).", "r²SCAN single point, with a search for lower electronic states, in the DFT code, 6 runs (108 to 129 atoms): 35 to 173 s each on one H200.", "PBEsol stresses of the perfect crystal, for its lattice, in the DFT code (1 atoms): 6 s on 16 vCPUs (AMD EPYC).", "PBEsol single point, with a search for lower electronic states, in the DFT code, 2 runs (108 to 109 atoms): 24 to 25 s each on one H100.", "RPBE stresses of the perfect crystal, for its lattice, in the DFT code (1 atoms): 5 s on 16 vCPUs (AMD EPYC).", "RPBE single point, with a search for lower electronic states, in the DFT code, 7 runs (108 to 129 atoms): 23 to 38 s each on one H200.", "r²SCAN single point, with a search for lower electronic states, in the DFT code, 7 runs (128 to 129 atoms): 872 to 1,275 s each on 16 vCPUs (AMD EPYC).", "PBEsol single point, with a search for lower electronic states, in the DFT code, 5 runs (128 to 129 atoms): 24 to 33 s each on one H200.", "r²SCAN relaxation, 2 runs (128 atoms): 16 to 17 s each on one H200.", "r²SCAN relaxation, 4 runs (129 atoms): 447 to 614 s each on 16 vCPUs (AMD EPYC)."]}